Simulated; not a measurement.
{"series": "The 180° wall on (21-30), an IDB* with a kink every 2½ cells, whose step moves those kinks, in AlN with about 17% of its Al replaced, in arrangement 1", "what_changes": "the guests", "about": "These values are gathered from the members' own records, and the series may have further members that aren't given here. A pair of members is compared in the methods that have both. The methods disagree on it if two put it in opposite orders, each by more than any stated margin, and it's otherwise too close to tell if one is within that margin. Signs are counted likewise. A percentage is null where the mean size is within the margin. Agreement between methods doesn't show that they're right.", "quantities": [{"quantity": "the wall's energy, in mJ/m²", "methods_and_checks": ["Plane-wave PAW DFT at 0 K in the DFT code. The structures are r²SCAN+rVV10's, and the other methods are single points on those, scaled to their own lattices. No directly measured wall energy was found to check these against."], "members": [{"member": "B", "r²SCAN+rVV10": 310.0, "r²SCAN": 290.0, "PBEsol": 315.0, "LDA": 339.0, "HSE06": 300.0}, {"member": "Ga", "r²SCAN+rVV10": 315.0, "r²SCAN": 300.0, "PBEsol": 306.0, "LDA": 324.0, "HSE06": 302.0}, {"member": "Sc", "r²SCAN+rVV10": 241.0, "r²SCAN": 230.0, "PBEsol": 228.0, "LDA": 240.0, "HSE06": 229.0}, {"member": "Y", "r²SCAN+rVV10": 239.0, "r²SCAN": 229.0, "PBEsol": 225.0, "LDA": 238.0, "HSE06": 225.0}], "agreement": {"margin": 10.0, "all methods": {"on_each_member's_sign": {"agree": 4, "disagree": 0}, "on_each_pair's_order": {"agree": 4, "disagree": 0, "too_close_to_tell": 2}}, "r²SCAN against r²SCAN+rVV10": {"on_each_member's_sign": {"agree": 4, "disagree": 0}, "on_each_pair's_order": {"agree": 4, "disagree": 0, "too_close_to_tell": 2}, "mean_difference": -14.0, "mean_absolute_difference_as_percent_of_the_mean_size": 5.1, "mean_absolute_difference_in_changes_between_members_as_percent_of_their_mean_size": 11.4}, "PBEsol against r²SCAN+rVV10": {"on_each_member's_sign": {"agree": 4, "disagree": 0}, "on_each_pair's_order": {"agree": 4, "disagree": 0, "too_close_to_tell": 2}, "mean_difference": -7.75, "mean_absolute_difference_as_percent_of_the_mean_size": 3.7, "mean_absolute_difference_in_changes_between_members_as_percent_of_their_mean_size": 20.5}, "LDA against r²SCAN+rVV10": {"on_each_member's_sign": {"agree": 4, "disagree": 0}, "on_each_pair's_order": {"agree": 4, "disagree": 0, "too_close_to_tell": 2}, "mean_difference": 9.0, "mean_absolute_difference_as_percent_of_the_mean_size": 3.6, "mean_absolute_difference_in_changes_between_members_as_percent_of_their_mean_size": 33.7}, "HSE06 against r²SCAN+rVV10": {"on_each_member's_sign": {"agree": 4, "disagree": 0}, "on_each_pair's_order": {"agree": 4, "disagree": 0, "too_close_to_tell": 2}, "mean_difference": -12.2, "mean_absolute_difference_as_percent_of_the_mean_size": 4.4, "mean_absolute_difference_in_changes_between_members_as_percent_of_their_mean_size": 4.4}}}]}